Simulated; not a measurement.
{"formula": "ZnGeTeO6", "space_group": "P-31c", "property": "elastic stiffness", "method": {"name": "r²SCAN, from the stresses under strains of about 1% with the atoms relaxed, at 0 K", "program": "dft", "known_error": "In our tests of r²SCAN on semiconductors and insulators without moments, the bulk modulus was typically 6% from the measured one (167 crystals), and the shear modulus 4%, mostly too high (57)."}, "notes": ["The constants are the independent ones, in Voigt's notation, with x along a and y in the plane of a and b.", "The first three moduli are a polycrystal's, as Hill's means of Reuss's and Voigt's bounds, and they give the sound speeds and the Debye temperature. The hydrostatic bulk modulus is a single crystal's, in the limit of zero pressure. The minimum conductivity is Cahill's estimate of what vibrations alone would carry in the same solid fully disordered, at high temperature, and isn't the crystal's.", "An elastically stable crystal can still have unstable vibrations.", "The values leave out spin–orbit coupling.", "The remaining notes are on the crystal's structure and ground state.", "The gap in r²SCAN is typically 20 to 30% too narrow, by our tests."], "structure": {"cell": {"a": 4.982, "c": 9.026}, "sites": [["Zn", "2b", 0, 0, 0], ["Ge", "2c", "1/3", "2/3", 0.25], ["Te", "2d", "2/3", "1/3", 0.25], ["O", "12i", -0.0048, 0.355, 0.6347]], "relaxed_in": "r²SCAN", "starting_structure": "a guess, made by putting other elements into a known structure and scaling its cell"}, "values": {"bulk_modulus_GPa": 154, "shear_modulus_GPa": 67.0, "young_modulus_GPa": 176, "poisson_ratio": 0.31, "elastically_stable": true, "elastic_constants_GPa": {"C11": 335, "C12": 156, "C13": 74.9, "C33": 191, "C44": 44.7, "C15": -12.4}, "density_g_per_cm3": 6.19, "hydrostatic_bulk_modulus_GPa": 144, "bulk_modulus_bounds_GPa": [144, 164], "shear_modulus_bounds_GPa": [61.3, 72.8], "universal_anisotropy_index": 1.1, "bulk_over_shear_modulus": 2.3, "young_moduli_along_x_y_z_GPa": [246, 246, 169], "linear_compressibilities_along_x_y_z_per_TPa": [1.41, 1.41, 4.12], "longitudinal_sound_speed_km_per_s": 6.27, "transverse_sound_speed_km_per_s": 3.29, "mean_sound_speed_km_per_s": 3.68, "debye_temperature_K": 496, "minimum_lattice_thermal_conductivity_W_per_m_K": 1.5}, "ground_state": {"method": "r²SCAN", "program": "dft", "energy_above_hull_meV_per_atom": 9, "magnetic_order": "none"}, "run_times": {"this_property": ["r²SCAN relaxation in a fixed cell for the elastic constants, 5 runs (18 atoms, 144 k-points): from 9 s (3 steps) to 41 s (6 steps) on 16 vCPUs, summing to 2.5 min."]}}